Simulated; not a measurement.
{"formula": "Li3Tl3PtO8", "space_group": "R-3m", "property": "orbital make-up of the electronic states", "method": {"name": "r²SCAN, with Löwdin's projections of the states", "program": "our DFT code", "known_error": "In our tests on 61 crystals, our DFT code and VASP agreed within 0.05 eV on a centre and 1 point on a share nine times in ten, but another choice of orbitals often changes a share by 10 to 60% of itself, and typically moves a centre by 0.1 eV, or by 0.3 for an early metal's d and 0.7 for a metal's p."}, "notes": ["Our DFT code projects the states on free atoms' orbitals, made orthogonal by Löwdin's method, and our own script averages over energy, so counts and shares are approximate.", "A shell's centre is the mean energy of the middle 80% of its filled states, over all its element's atoms, and its marks are the means around their 10% and 90% points. Its count includes its share of the bonds, so a formally empty shell has one too.", "What a shell has below the lowest energy that is counted, as in the 2s bands of N, O and F, is left out, so its count can be short.", "Energies are from the valence-band top, and states are counted down to −12 eV, or −17 for Tl 6s. A shell may have gaps between its marks, so its centre is a mean and needn't be a level. Weight in a distant band can pull a mark far out, and the centre too.", "The shares of the highest filled and the lowest empty state are means over any states that are degenerate with them. Those within 0.3 eV can differ, since a flatter band nearby can outweigh that state.", "The rest of the states lies in shells that aren't named, such as most elements' outer s, or in no orbital, as between the atoms. Most metals' empty p shells aren't projected on, so their neighbours' counts and shares take in part of that weight.", "These states are calculated without spin–orbit coupling, which would split Pt 5d and Tl 6p.", "The remaining notes are on the crystal's structure and ground state.", "In our tests on compounds of Rh, Ir, Pd, Pt or Au with oxygen or a halogen, the gap in r²SCAN was typically 30 to 50% narrower than HSE06's, which may itself be too wide.", "With spin–orbit coupling a gap in r²SCAN is usually too narrow, so it needn't be nearer the real one than the gap without."], "values": {"filled_shells": {"Tl 6s": {"electrons_per_atom": 0.9, "centre_eV": -5.48, "lower_mark_eV": -6.5, "upper_mark_eV": -2.4}, "Tl 6p": {"electrons_per_atom": 0.7, "centre_eV": -3.59, "lower_mark_eV": -6.3, "upper_mark_eV": -1.4}, "Pt 5d": {"electrons_per_atom": 7.6, "centre_eV": -3.46, "lower_mark_eV": -6.1, "upper_mark_eV": -0.3}, "O 2p": {"electrons_per_atom": 5.0, "centre_eV": -2.72, "lower_mark_eV": -5.8, "upper_mark_eV": -0.8}}, "shares_within_0.3_eV_of_the_valence_band_top_percent": {"O 2p": 61, "Pt 5d": 32, "Tl 6s": 2, "Tl 6p": 1, "the rest": 4}, "shares_within_0.3_eV_of_the_conduction_band_bottom_percent": {"O 2p": 39, "Tl 6s": 18, "Pt 5d": 9, "Tl 6p": 1, "the rest": 33}, "shares_of_the_highest_filled_state_percent": {"O 2p": 71, "Pt 5d": 22, "Tl 6s": 3, "the rest": 4}, "shares_of_the_lowest_empty_state_percent": {"O 2p": 36, "Tl 6s": 16, "Pt 5d": 12, "the rest": 36}}, "structure": {"cell": {"a": 6.588, "c": 14.749}, "sites": [["Li", "9d", 0.5, 0, 0.5], ["Tl", "9e", 0.5, 0, 0], ["Pt", "3a", 0, 0, 0], ["O", "6c", 0, 0, 0.2491], ["O", "18h", 0.146, 0.854, 0.0762]], "relaxed_in": "r²SCAN", "starting_structure": "a guess, made by putting other elements into a known structure and scaling its cell"}, "ground_state": {"method": "r²SCAN", "program": "our DFT code", "energy_above_hull_meV_per_atom": 32, "magnetic_order": "none"}, "run_times": {"this_property": ["Our DFT code, r²SCAN single point with density of states (15 atoms, 5×5×5 k-mesh, 11×11×11 k-mesh for the density of states): 26 s on 16 vCPUs (Intel Xeon)."]}}